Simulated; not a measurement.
{"formula": "Au3VTe4", "space_group": "P-43m", "property": "Bader charges", "method": {"name": "r²SCAN+rVV10, with Bader's analysis of the density", "program": "our DFT code", "known_error": "In our tests on over 100 crystals, our DFT code's and VASP's mean charges of an element differed by 0.01 e in the median, and by about 0.3 e at most, in perchlorates, where our DFT code's match a calculation with all the electrons."}, "notes": ["A Bader charge is not an oxidation state: in a salt it's usually smaller, and in an alloy it also counts how the atoms share the space.", "Our own script averages the atoms' charges, and gives any maximum of the density on a bond between two like atoms of a non-metal or metalloid to those atoms.", "The values leave out spin–orbit coupling.", "The remaining notes are on the crystal's structure and ground state.", "Without spin–orbit coupling, a narrow gap in r²SCAN+rVV10 of a compound of Sb, Te, Hg or Tl can be too wide as well as too narrow."], "values": {"mean_charges_e": {"Au": -0.38, "V": 1.2, "Te": -0.01}, "mean_basin_volumes_Å3": {"Au": 27.0, "V": 12.1, "Te": 35.6}}, "structure": {"cell": {"a": 6.176}, "sites": [["Au", "3c", 0, 0.5, 0.5], ["V", "1b", 0.5, 0.5, 0.5], ["Te", "4e", 0.2516, 0.2516, 0.2516]], "relaxed_in": "r²SCAN+rVV10", "starting_structure": "a guess, made by putting other elements into another crystal's structure, and relaxing or resizing it with learned potentials"}, "ground_state": {"method": "r²SCAN+rVV10", "program": "our DFT code", "energy_above_hull_meV_per_atom": 104, "magnetic_order": "none"}, "run_times": {"this_property": ["Our DFT code, r²SCAN+rVV10 single point with Bader charges (8 atoms, 256 k-points): 22 s on 4 vCPUs (AMD EPYC)."]}}